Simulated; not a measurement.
{"subject": "a clean grain boundary", "material": "IrAl (CsCl type)", "boundary": "Σ11 (332)[1-10] symmetric tilt boundary", "method": "Plane-wave PAW DFT in our DFT code, at 0 K, without vibrations or spin–orbit coupling. The cell is a periodic bicrystal of 84 atoms, with two equivalent boundaries about 14 Å apart. r²SCAN relaxed its atoms (to 0.01 eV/Å, from a shaken start in place of the program's test for saddles) and its third vector, with the other two held at r²SCAN's bulk lattice. The boundary's energy is the bicrystal's excess over the perfect crystal, on the same k-points in the plane. The work of separation is the energy to part one boundary into two faces in the same repeat, so it has no plastic work and no larger reconstruction. The faces are as the cut leaves them, and may keep part of the boundary. r²SCAN relaxed the faces on a coarser mesh, and their energy is on the bicrystal's. The values in PBEsol and RPBE are single points on r²SCAN's structures, scaled evenly to each method's own bulk volume. The bicrystal's mesh has 80 k-points, a Gaussian smearing of 0.15 eV is extrapolated to none, and the smooth cutoff's middle is 570 eV in r²SCAN, 450 eV in PBEsol and 450 eV in RPBE. The search for lower electronic states was on for these energies.", "search": "Potentials only proposed the structures. 2,539 trials, many with annealing, varied the grains' slide and the boundary's number of atoms, in repeats of up to 2 coincidence cells, at the crystal's own composition. Most ran on the learned potential NEP89, and the learned potential PET-MAD ranked the best. The first two searches, which were independent, ended on the same energy. r²SCAN relaxed 5 candidates, and this is the lowest that ended soundly, or the simplest within 0.003 J/m² plus 0.7% of it. The cut is the weakest that the potential found among 61 flat and wavy ones.", "lab_check": "Our energies of conducting compounds' boundaries have no lab check, as we found no usable measurement.", "our_tests": "These are of samples from all our crystals. Of 62 boundaries searched again, about three times as long and from other seeds, 4 fell by 3 to 5% in energy and no other by over 1%. In 30, grains 1.7 times as thick changed the energy by 1.3% on average (at most 6.5%), and the excess volume by 0.03 Å (10% of its mean). Relaxing 13 again, with no symmetry and the program's own tolerances and test for saddles, left 12 within 0.5%, while one grain of the other transformed. On six, VASP's r²SCAN was within 3% of our DFT code's in the work of separation, and in the energy within 4%, or 0.003 J/m² for a twin of 0.02.", "doubts": ["Its work of separation is an upper bound, as a larger repeat or a further search may find a weaker cut."], "geometry": {"relation": "The upper grain is the lower one turned by 180° about the boundary's normal.", "disorientation_deg": 50.5, "lower_grain's_directions": {"x": "[1-10]", "y": "[11-3]"}, "r²SCAN_lattice_constants_A": [2.994, 2.994, 2.994], "in_series": ["symmetric tilt about [1-10], at 129.5° (the tilt angle, which is 0° on (001))", "the misorientation of the (113) twin, on other planes through [1-10], at 90.0° (the plane's inclination to (113))"]}, "boundary_energy_J_m2": {"r²SCAN": 1.364, "PBEsol": 1.272, "RPBE": 1.108}, "work_of_separation_J_m2": {"r²SCAN": 3.49, "PBEsol": 3.73, "RPBE": 2.91}, "agreement": "The methods agree on the sign of the boundary's energy, and span 19% of r²SCAN's value. The methods agree on the sign of the work of separation, and span 23% of r²SCAN's value.", "r²SCAN_form": {"about": "A bond joins unlike atoms within 3.24 Å, so any between like atoms go uncounted. An atom is disturbed if its nearest shells, of twelve or more atoms, lie, as a root mean square, over a tenth of the shortest bond from their places in either grain. A hole's radius is the distance from its middle to the nearest nucleus. Counts are for one boundary.", "excess_volume_A3_per_A2": 0.6, "repeat_in_coincidence_cells": 1, "repeat's_area_A2": 42.0, "the_boundary's_plane_is": "a glide plane", "disturbed_atoms_per_nm2": 38.1, "net_bonds_missing_per_nm2": 19.0, "bonds_cut_in_separation_per_nm2": 19.0, "shortest_distances_A": {"bicrystal": {"Al–Al": 2.93, "Al–Ir": 2.48, "Ir–Ir": 2.74}, "bulk": {"Al–Al": 2.99, "Al–Ir": 2.59, "Ir–Ir": 2.99}}, "roomiest_hole's_radius_A": {"bicrystal": 2.03, "bulk": 1.67}}, "r²SCAN_sites": {"about": "The 11 most disturbed of the boundary's unlike sites, and then the bulk's.", "columns": ["element", "height_over_the_boundary_A", "in_each_repeat", "bonds", "shortest_bond_A", "mean_bond_A", "voronoi_volume_A3", "bader_charge_e"], "rows": [["Al", 1.36, 2, 8, 2.6, 2.78, 16.4, 2.13], ["Ir", 0.13, 2, 7, 2.48, 2.64, 14.3, -2.25], ["Al", 1.15, 2, 7, 2.56, 2.67, 16.0, 2.15], ["Ir", 2.6, 2, 7, 2.51, 2.6, 13.9, -2.49], ["Ir", 1.4, 2, 7, 2.5, 2.58, 13.7, -2.57], ["Al", 0.72, 2, 6, 2.56, 2.59, 15.5, 2.12], ["Ir", 1.94, 2, 7, 2.51, 2.61, 14.8, -2.25], ["Al", 3.05, 2, 7, 2.54, 2.61, 14.7, 2.22], ["Al", 3.87, 2, 8, 2.5, 2.57, 13.4, 2.31], ["Ir", 3.27, 2, 8, 2.53, 2.64, 13.9, -2.14], ["Ir", 4.52, 2, 8, 2.53, 2.65, 13.9, -2.05], ["Ir", "bulk", null, 8, 2.59, 2.59, 13.4, -2.33], ["Al", "bulk", null, 8, 2.59, 2.59, 13.4, 2.33]]}, "r²SCAN_other_forms": [{"repeat_in_coincidence_cells": 1, "boundary_energy_J_m2": 1.481, "excess_volume_A3_per_A2": 0.36}, {"repeat_in_coincidence_cells": 1, "boundary_energy_J_m2": 1.512, "excess_volume_A3_per_A2": 0.46}], "r²SCAN_structure": {"about": "The relaxed bicrystal, in Cartesian Å. One boundary lies at z = 14.01, and the other at about 0.", "cell": [[4.234, 0.0, 0.0], [0.0, 9.929, 0.0], [0.0, 0.0, 28.013]], "atoms": ["Ir 2.12 2.34 0.13", "Al 0.00 1.03 0.72", "Al 2.12 4.80 1.15", "Al 0.00 8.09 1.36", "Ir 2.12 9.60 1.40", "Ir 0.00 3.39 1.94", "Al 2.12 1.99 2.58", "Ir 2.12 7.03 2.60", "Al 0.00 5.68 3.05", "Ir 0.00 0.63 3.27", "Ir 2.12 4.29 3.79", "Al 2.12 9.23 3.87", "Al 0.00 2.92 4.41", "Ir 0.00 7.89 4.52", "Al 2.12 6.54 5.07", "Ir 2.12 1.58 5.13", "Ir 0.00 5.17 5.70", "Al 0.00 0.22 5.77", "Al 2.12 3.84 6.33", "Ir 2.12 8.81 6.41", "Al 0.00 7.45 7.00", "Ir 0.00 2.48 7.00", "Ir 2.12 6.08 7.60", "Al 2.12 1.13 7.68", "Al 0.00 4.75 8.24", "Ir 0.00 9.72 8.31", "Ir 2.12 3.39 8.88", "Al 2.12 8.36 8.94", "Ir 0.00 7.01 9.49", "Al 0.00 2.04 9.60", "Al 2.12 5.67 10.14", "Ir 2.12 0.67 10.22", "Ir 0.00 4.33 10.73", "Al 0.00 9.22 10.96", "Ir 2.12 7.86 11.40", "Al 2.12 2.97 11.43", "Ir 0.00 1.58 12.07", "Ir 2.12 5.30 12.60", "Al 0.00 6.80 12.65", "Al 2.12 0.16 12.86", "Al 0.00 3.93 13.28", "Ir 2.12 2.62 13.88", "Ir 2.12 7.59 14.13", "Al 0.00 8.90 14.73", "Al 2.12 5.13 15.15", "Al 0.00 1.83 15.37", "Ir 2.12 0.33 15.41", "Ir 0.00 6.54 15.95", "Al 2.12 7.94 16.58", "Ir 2.12 2.89 16.61", "Al 0.00 4.25 17.06", "Ir 0.00 9.30 17.28", "Ir 2.12 5.63 17.80", "Al 2.12 0.70 17.88", "Al 0.00 7.01 18.41", "Ir 0.00 2.04 18.52", "Al 2.12 3.39 19.07", "Ir 2.12 8.35 19.14", "Ir 0.00 4.75 19.70", "Al 0.00 9.71 19.77", "Al 2.12 6.09 20.33", "Ir 2.12 1.12 20.42", "Al 0.00 2.48 21.01", "Ir 0.00 7.45 21.01", "Ir 2.12 3.84 21.60", "Al 2.12 8.80 21.69", "Al 0.00 5.18 22.25", "Ir 0.00 0.21 22.32", "Ir 2.12 6.54 22.88", "Al 2.12 1.57 22.95", "Ir 0.00 2.92 23.50", "Al 0.00 7.89 23.61", "Al 2.12 4.26 24.14", "Ir 2.12 9.26 24.22", "Ir 0.00 5.60 24.74", "Al 0.00 0.71 24.96", "Ir 2.12 2.07 25.41", "Al 2.12 6.96 25.43", "Ir 0.00 8.35 26.07", "Ir 2.12 4.63 26.61", "Al 0.00 3.13 26.65", "Al 2.12 9.77 26.87", "Al 0.00 6.00 27.29", "Ir 2.12 7.30 27.89"]}, "run_times": ["search for the boundary's low forms, on the learned potential NEP89 (in LAMMPS) and the learned potential PET-MAD, 4 runs: 814 to 1,135 s each on 16 vCPUs (AMD EPYC).", "r²SCAN relaxation of the bulk, in our DFT code (2 atoms): 16 s on 16 vCPUs (AMD EPYC).", "r²SCAN relaxation of one form of the boundary, with single points of it and of the perfect crystal, in our DFT code, 4 runs (80 to 84 atoms): 237 to 451 s each on 16 vCPUs (AMD EPYC, Intel Xeon).", "r²SCAN relaxation of one form of the boundary, with single points of it and of the perfect crystal, in our DFT code (160 atoms): 575 s on 32 vCPUs (AMD EPYC).", "r²SCAN single points of the bicrystal and the perfect crystal, in our DFT code, 3 runs (80 to 84 atoms): 607 to 2,312 s each on 16 vCPUs (AMD EPYC).", "search for the weakest cut, on the learned potential PET-MAD (84 atoms): 97 s on 16 vCPUs (AMD EPYC).", "r²SCAN relaxation and single point of the cleaved cell, in our DFT code (84 atoms): 2,350 s on 16 vCPUs (AMD EPYC).", "PBEsol relaxation of the bulk, in our DFT code (2 atoms): 14 s on 16 vCPUs (AMD EPYC).", "PBEsol single points of the bicrystal and the perfect crystal, in our DFT code (84 atoms): 287 s on 16 vCPUs (AMD EPYC).", "PBEsol single point of the cleaved cell, in our DFT code (84 atoms): 365 s on 16 vCPUs (AMD EPYC).", "RPBE relaxation of the bulk, in our DFT code (2 atoms): 12 s on 16 vCPUs (AMD EPYC).", "RPBE single points of the bicrystal and the perfect crystal, in our DFT code (84 atoms): 249 s on 16 vCPUs (AMD EPYC).", "RPBE single point of the cleaved cell, in our DFT code (84 atoms): 344 s on 16 vCPUs (AMD EPYC)."]}